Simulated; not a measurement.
{"material": "P2₁/c Co₂Al₉(001) on P-4m2 InGaSb₂(001) [zincblende (100)]", "family": "metals on semiconductors and insulators", "design": {"substrate": "InGaSb2", "film": "Co2Al9", "fit": 1}, "method": "One abrupt interface between two stoichiometric slabs in vacuum, at 0 K, with the film strained to the substrate. Indices are on the axes of each space group's standard setting. Each crystal was relaxed beforehand in r²SCAN+rVV10 in VASP. The learned potential PET-MAD ranked its faces and endings, and with D3 chose the arrangement, and but for magnetic metals and some other magnets set the film's thinning and inner displacements and each slab's far face, which DFT holds as they are. r²SCAN+rVV10 in our DFT code (PAW, 480 eV, dipole correction) relaxed up to 6 Å on each side of the interface, and the same atoms of each slab alone, for up to three pairs of endings. The values are those of the pair with the highest work of separation less the cost of its two cuts, which is the potential's less what the bare slabs gain in DFT. Band edges are those of the unstrained bulk crystals in HSE06, plus any spin–orbit shift from r²SCAN in VASP, lined up by the atoms' potentials in each slab's middle, and followed to the interface along any field there.", "check_against_measurements": {"summary": "The barriers were compared with published measurements on 249 pairs, whatever face was measured and with a pair's two barriers related by its measured gap, and were 0.45 eV off for electrons and 0.53 for holes (root mean square), with the largest misses on wide gaps. Their differences between two substrates under one metal beat predicting none, though for electrons only narrowly without the gaps of over 5 eV, but those between two metals on one substrate didn't: they were 0.44 eV off against 0.38, though 70% of those measured at 0.2 eV or more had the right sign. The works were compared with those of 62 pairs, mostly from liquid drops on ceramics or glass and then raised by 28% (the median by which the solid metals' calculated surface energies exceed their liquids' measured surface tensions), and were 0.76 J/m² too high on average, most of all on nitrides, SiC and diamond, and their differences were worse than predicting none (1.04 against 0.54 J/m²). The dipole is unchecked. Where two metals' barriers were calculated to differ by 0.65 eV or more, the measured difference was typically a third of that, so a ranking of metals is the calculation's, and may not hold in real contacts. The 25 electron barriers that were calculated at 0.6 eV or less, with 1.5 eV or more for holes, were 0.5 eV too low on average. About a fifth of the library was added after this comparison: most of its magnets, ordered alloys and semimetals, every crystal of over 24 atoms, and those with Pr, Nd or a noble gas. Eleven electron barriers with those metals, seven of them Cr's, were then 0.77 eV off, or 0.43 without Cr on BN, which was 2.2 eV too low. Three more were stopped unfinished.", "properties": {"electron barrier": {"bar": "missed, with an error in a change of substrate of 0.63 eV, against a bar of 0.40 and 1.31 for predicting no change", "least_change_taken_as_resolved": "0.65 eV"}, "hole barrier": {"bar": "missed, with an error in a change of substrate of 0.80 eV, against a bar of 0.40 and 1.71 for predicting no change", "least_change_taken_as_resolved": "0.8 eV"}}, "failed": {"a barrier's change between two metals on one substrate": "an error of 0.44 eV, against a bar of 0.40 and 0.38 for predicting no change", "work of separation": "an error in a change of 1.04 J/m², against a bar of 0.45 and 0.54 for predicting no change"}}, "warnings": ["Under this face, InGaSb₂'s ordered cell has planes with unlike shares of In and Ga, where a random alloy's are alike. So its bare levels and the values belong to this ordering and ending, and needn't be the alloy's.", "InGaSb₂ is a small ordered cell, which stands for a crystal whose mixed atoms are usually disordered. Its gap and band edges may differ from a random one's by a few tenths of an eV.", "Nothing tests how far the two crystals would react in time, or whether this interface could be grown. Other faces, endings or oxygen contents can give very different values."], "caution": "Some of these results are doubtful; see the notes after them.", "substrate": {"formula": "InGaSb2", "space_group": "P-4m2", "lattice_lengths_A": [4.445, 4.445, 6.388], "face": "(001)", "cells_in_the_ending": 2, "outer_planes_before_relaxing": "Ga, Sb₂ at 1.5 Å", "on_the_relaxed_bare_face": "each element's outermost atom lies at a depth of 0.0 Å for Sb, 0.0 Å for Ga and 1.8 Å for In", "hse06_gap_eV": 0.11, "r2scan_rvv10_gap_without_spin_orbit_coupling_eV": 0.06, "spin_orbit_coupling_included": true, "bare_ionisation_energy_eV": 4.37, "bare_electron_affinity_eV": 4.26}, "film": {"formula": "Co2Al9", "space_group": "P2_1/c", "lattice_lengths_A": [6.127, 6.216, 8.448], "face": "(001)", "cells_in_the_ending": 1, "outer_planes_before_relaxing": "Co, Al₂ at 0.5 Å, Al₂ at 0.9 Å, Co at 1.4 Å", "on_the_relaxed_bare_face": "each element's outermost atom lies at a depth of 0.0 Å for Co and 0.1 Å for Al", "note": "The lattice lengths are the unstrained crystal's, and the bare levels the strained film's.", "bare_work_function_eV": 4.41}, "fit": "1 cell of Co₂Al₉(001) on 2 of InGaSb₂(001), with [010] along [110], in 39.5 Å² and 65 atoms; the film is strained by +2.6% and +1.1% in the plane and −0.7% along its normal", "values": {"electron_barrier_eV": 0.07, "hole_barrier_eV": 0.04, "work_of_separation_J_per_m2": 1.64, "shortest_distance_across_A": 2.35, "interface_dipole_eV": 0.08}, "standard_errors": {"electron_barrier_eV": 0.2, "hole_barrier_eV": 0.2, "interface_dipole_eV": 0.23, "shortest_distance_across_A": 0.1}, "definitions": {"electron_barrier_eV": "The substrate's conduction edge less the Fermi level.", "hole_barrier_eV": "The Fermi level less the substrate's valence edge.", "work_of_separation_J_per_m2": "The energy to part the interface into two relaxed slabs, with the film still strained.", "shortest_distance_across_A": "The shortest distance between an atom of the substrate and one of the film.", "interface_dipole_eV": "How far joining raises the film's levels against the substrate's, from where a common vacuum level puts them.", "standard_errors": "Rough allowances for tied endings, a field in a slab, charge in r²SCAN's bands or a semimetal's gap on the k-mesh. They aren't statistical, and leave out the method's own error."}, "search": ["the learned potential PET-MAD, with D3's dispersion, relaxed 64 placings of 4 pairs of endings, and has a work of separation of 1.72 J/m² for this one", "InGaSb₂(001) is made neutral by a partly filled outer plane, and ends, before relaxing and in 2 cells of its face, in Ga, Sb₂ at 1.5 Å", "Co₂Al₉ ends, before relaxing and in one cell of its face, in Co, Al₂ at 0.5 Å, Al₂ at 0.9 Å, Co at 1.4 Å", "InGaSb₂'s indices are on its ordered cell's axes, and its (001) is the (100) face of its parent zincblende"], "other_endings": ["in the same DFT with InGaSb₂ ending in In, Sb₂ at 1.7 Å, which ranks 0.04 J/m² behind: electron barrier 0.09 eV, hole barrier 0.02 eV, dipole +0.32 eV and work of separation 1.63 J/m², with a bare ionisation energy of 4.11 eV for InGaSb₂ and Co–In nearest across (its joined cell's furthest atom, of In, moved 0.76 Å; less sure, for charge in r²SCAN's own bands and a rearranged bare slab)", "in the same DFT with Co₂Al₉ ending in Al, Al₃ at 0.4 Å, Al at 0.7 Å, Co at 1.8 Å, which ranks 0.37 J/m² behind: electron barrier 0.00 eV, hole barrier 0.12 eV, dipole −0.11 eV and work of separation 1.29 J/m², with a bare work function of 4.14 eV for Co₂Al₉ and Al–Ga nearest across (its joined cell's furthest atom, of Ga, moved 0.80 Å; less sure, for charge in r²SCAN's own bands, a negative barrier and a rearranged bare slab)", "another pair of endings ties with the first, in this ranking or in the potential's alone, so its values could have come first"], "bonding": "shortest distance across 2.35 Å (Co–Ga, the film's atom first); contacts within 1.17 times their covalent radii and 0.7 Å of both atoms' shortest: Co–Ga 2.5 per nm² at 2.35 Å, Co–Sb 5.1 per nm² at 2.63–2.65 Å, Al–Ga 5.1 per nm² at 2.76–2.81 Å, Al–Sb 5.1 per nm² at 2.83–2.87 Å", "structure": {"cell_A": [[4.445, 4.445, 0.0], [-4.445, 4.445, 0.0], [0.0, 0.0, 50.4]], "symbols": "Ga Sb Sb In In Sb Sb Ga Ga Sb Sb In In Sb Sb Ga Ga Sb Sb In In Sb Sb Ga Ga Sb Sb In In Sb Sb Ga Al Al Al Al Al Co Al Al Al Al Co Al Al Al Al Al Co Al Al Al Al Co Al Al Al Al Al Co Al Al Al Al Co", "substrate_atoms": 32, "positions_from_the_learned_potential_A": [[2.22, 2.22, 7.31], [2.22, 4.73, 7.32], [-2.22, 4.17, 7.31], [0.0, 0.0, 9.1], [-0.0, 4.45, 9.1], [-0.0, 6.67, 10.83], [0.01, 2.23, 10.83], [2.22, 2.22, 12.3], [-2.22, 2.22, 12.3], [2.22, 4.44, 13.79], [-2.22, 4.44, 13.79], [0.0, 0.0, 15.5], [0.0, 4.44, 15.5], [0.0, 6.67, 17.2], [0.0, 2.22, 17.2], [2.22, 2.22, 18.69], [-2.22, 2.22, 18.69], [2.22, 4.44, 20.18], [-2.22, 4.44, 20.18], [0.0, 0.0, 21.88], [0.0, 4.44, 21.88], [0.0, 6.67, 23.59], [0.0, 2.22, 23.59], [2.22, 2.22, 25.08], [-2.22, 2.22, 25.08], [2.22, 4.47, 26.56], [-2.21, 4.42, 26.56], [0.0, 8.86, 28.26], [0.0, 4.45, 28.28], [-0.34, 6.65, 30.01], [0.36, 2.22, 29.97], [-2.21, 2.22, 31.05], [1.92, 4.28, 43.09], [1.0, 7.12, 43.02], [0.26, 0.8, 43.05], [-0.65, 3.54, 42.96], [-1.63, 6.13, 42.62], [-1.62, 1.67, 41.77], [3.68, 3.87, 41.01], [0.6, 5.28, 41.0], [-2.44, 3.91, 40.82], [0.59, 2.42, 40.81], [-1.58, 6.12, 40.2], [-1.55, 1.67, 39.25], [0.25, 7.03, 38.84], [2.08, 3.47, 38.84], [-0.52, 4.34, 38.79], [-3.13, 5.28, 38.5], [1.34, 5.27, 37.47], [3.64, 4.55, 36.95], [-2.24, 3.02, 36.93], [-0.86, 6.14, 36.61], [0.61, 3.08, 36.57], [-3.07, 5.26, 36.07], [1.4, 5.23, 35.07], [0.47, 7.85, 34.72], [-0.38, 1.48, 34.59], [-1.27, 4.14, 34.75], [2.24, 2.37, 34.32], [-2.21, 2.36, 33.37], [2.78, 4.48, 32.7], [-0.04, 5.99, 32.77], [-2.88, 4.59, 32.54], [0.08, 3.24, 32.58], [2.21, 2.31, 31.84]], "relaxed_positions_A": [[2.22, 2.22, 7.31], [2.22, 4.73, 7.32], [-2.22, 4.17, 7.31], [0.0, 0.0, 9.1], [0.0, 4.45, 9.1], [-0.0, 6.67, 10.83], [0.01, 2.23, 10.83], [2.22, 2.22, 12.3], [-2.22, 2.22, 12.3], [2.22, 4.44, 13.79], [-2.22, 4.44, 13.79], [0.0, 0.0, 15.5], [0.0, 4.44, 15.5], [0.0, 6.67, 17.2], [0.0, 2.22, 17.2], [2.22, 2.22, 18.69], [-2.22, 2.22, 18.69], [2.22, 4.44, 20.18], [-2.22, 4.44, 20.18], [0.0, 0.0, 21.88], [0.0, 4.44, 21.88], [0.0, 6.67, 23.59], [0.0, 2.22, 23.59], [2.22, 2.22, 25.08], [-2.22, 2.22, 25.08], [2.2, 4.48, 26.56], [-2.2, 4.42, 26.55], [0.01, 8.88, 28.23], [-0.01, 4.45, 28.3], [-0.31, 6.7, 30.02], [0.35, 2.2, 29.97], [-2.19, 2.18, 31.03], [1.92, 4.27, 43.15], [1.0, 7.11, 43.08], [0.26, 0.79, 43.11], [-0.66, 3.52, 43.02], [-1.63, 6.12, 42.67], [-1.63, 1.66, 41.83], [3.67, 3.86, 41.07], [0.6, 5.27, 41.06], [-2.45, 3.9, 40.88], [0.58, 2.41, 40.86], [-1.59, 6.11, 40.26], [-1.56, 1.66, 39.31], [0.24, 7.02, 38.9], [2.08, 3.46, 38.9], [-0.53, 4.33, 38.85], [-3.14, 5.26, 38.56], [1.34, 5.26, 37.53], [3.61, 4.5, 36.96], [-2.27, 3.02, 36.97], [-0.87, 6.13, 36.66], [0.59, 3.08, 36.62], [-3.1, 5.25, 36.11], [1.37, 5.26, 35.12], [0.48, 7.88, 34.69], [-0.42, 1.51, 34.65], [-1.27, 4.12, 34.82], [2.23, 2.33, 34.34], [-2.19, 2.36, 33.37], [2.68, 4.48, 32.71], [-0.03, 5.95, 32.77], [-2.65, 4.55, 32.47], [0.08, 3.2, 32.6], [2.24, 2.3, 31.83]], "largest_force_eV_per_A": 0.017}, "notes_on_the_results": {"known_limit": "Against measurements of liquid metals on crystals with a gap, this method's works of separation did worse than predicting no change. They are those of ideal, clean faces, and can be many times the measured ones, above all on diamond, SiC and nitrides. ", "warnings": ["InGaSb₂'s bare levels, and so the dipole, are those of its partly filled plane, and may be far from a real surface's. So may the line-up, where the crystals hardly bond.", "r²SCAN inverts InGaSb₂'s bands, at least with spin–orbit coupling, so its shifts are those of its p and s levels at Γ, which were told apart once beforehand. Its edges are less sure for that.", "The Fermi level has reached r²SCAN's own conduction band, whose carriers hold it back, so the barriers are less sure. The edges are read just behind the relaxed atoms.", "Alone, the slab of InGaSb₂ has rearranged, moving an atom of Ga by 1.4 Å. Its bare levels are that slab's, and the work is measured against it."]}, "run_times": ["structure search with the learned potential PET-MAD and D3 (65 atoms): 187 s on 16 vCPUs (AMD EPYC).", "r²SCAN+rVV10 potentials and edges of a bulk crystal in our DFT code (4 atoms): 4 s on 16 vCPUs (AMD EPYC).", "HSE06 band edges of a bulk crystal in our DFT code (4 atoms): 6 s on 16 vCPUs (AMD EPYC).", "r²SCAN+rVV10 relaxation of a slab in our DFT code, 7 runs (32 to 65 atoms): 47 to 257 s each on 16 vCPUs (AMD EPYC, Intel Xeon).", "r²SCAN+rVV10 single point of a slab in our DFT code, 7 runs (32 to 65 atoms): 36 to 254 s each on 16 vCPUs (AMD EPYC, Intel Xeon)."]}